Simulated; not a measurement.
{"material": "R3m GeTe(11-20) on Fm-3m Xe(110)", "family": "junctions of semiconductors and insulators", "design": {"substrate": "Xe", "film": "GeTe", "fit": 1}, "method": "One abrupt interface between two stoichiometric slabs in vacuum, at 0 K, with the film strained to the substrate. Indices are on the axes of each space group's standard setting. Each crystal was relaxed beforehand in r²SCAN+rVV10 in VASP. The learned potential PET-MAD ranked its faces and endings, and with D3 chose the arrangement, and but for magnetic metals and some other magnets set the film's thinning and inner displacements and each slab's far face, which DFT holds as they are. r²SCAN+rVV10 in our DFT code (PAW, 480 eV, dipole correction) relaxed up to 6 Å on each side of the interface, and the same atoms of each slab alone, for up to three pairs of endings. The values are those of the pair with the highest work of separation less the cost of its two cuts, which is the potential's less what the bare slabs gain in DFT. Band edges are those of the unstrained bulk crystals in HSE06, plus any spin–orbit shift, lined up by the atoms' potentials in each slab's middle, and followed to the interface along any field there. The spin–orbit shifts of GeTe are HSE06's own, on that build. They're how far the whole zone's edges move, against the mean potential, when the coupling is turned on. The spin–orbit shifts of Xe are from r²SCAN in VASP.", "check_against_measurements": {"summary": "The valence offsets were compared with published measurements on 103 pairs, whatever face was measured, and the conduction offsets on 40, many of them derived from measured gaps. They were 0.91 and 0.93 eV off (root mean square). Half of the valence offsets were within 0.38 eV, but 19 missed by over 1 eV, and the worst by 3.9 eV. Sorted afterwards, those with a face that is said to be made neutral by a partly filled plane, or with a warning of a field, did no better than predicting no change, and those with a gap of over 6 eV were about 1.2 eV off. The work and the dipole are unchecked. About a fifth of the library was added after this comparison: most of its magnets, ordered alloys and semimetals, every crystal of over 24 atoms, and those with Pr, Nd or a noble gas.", "properties": {"valence offset": {"bar": "missed, with a mean error in a change of 0.92 eV, against a bar of 0.35 and 1.76 for predicting no change", "least_change_taken_as_resolved": "0.95 eV"}, "conduction offset": {"bar": "missed, with a mean error in a change of 0.70 eV, against a bar of 0.35 and 1.42 for predicting no change", "least_change_taken_as_resolved": "0.95 eV"}}}, "known_limit": "Our DFT code often warns that a k-mesh, which is shifted off Γ, lacks the crystal's symmetry. For 107 bulk crystals with that warning, the HSE06 gaps were within 0.1 eV of VASP's. Its effect on the slabs is untested.", "warnings": ["Nothing tests how far the two crystals would react in time, or whether this interface could be grown. Other faces, endings or oxygen contents can give very different values."], "caution": "Some of these results are doubtful; see the notes after them.", "substrate": {"formula": "Xe", "space_group": "Fm-3m", "lattice_lengths_A": [6.121, 6.121, 6.121], "face": "(110)", "cells_in_the_ending": 1, "outer_planes_before_relaxing": "Xe, Xe at 2.2 Å", "hse06_gap_eV": 6.97, "r2scan_rvv10_gap_without_spin_orbit_coupling_eV": 6.83, "spin_orbit_coupling_included": true, "bare_ionisation_energy_eV": 7.96, "bare_electron_affinity_eV": 0.99}, "film": {"formula": "GeTe", "space_group": "R3m", "lattice_lengths_A": [4.177, 4.177, 10.751], "face": "(11-20)", "cells_in_the_ending": 1, "outer_planes_before_relaxing": "GeTe, GeTe at 2.1 Å", "on_the_relaxed_bare_face": "each element's outermost atom lies at a depth of 0.0 Å for Te and 0.2 Å for Ge", "note": "The lattice lengths are the unstrained crystal's, and the bare levels the strained film's.", "hse06_gap_eV": 0.6, "r2scan_rvv10_gap_without_spin_orbit_coupling_eV": 0.55, "spin_orbit_coupling_included": true, "bare_ionisation_energy_eV": 4.68, "bare_electron_affinity_eV": 4.08}, "fit": "1 cell of GeTe(11-20) on 1 of Xe(110), with [1-10-1] along [1-10], in 26.5 Å² and 31 atoms; the film is strained by +3.6% and −1.4% in the plane and −0.2% along its normal", "values": {"valence_offset_eV": 3.64, "conduction_offset_eV": -2.73, "work_of_separation_J_per_m2": 0.19, "shortest_distance_across_A": 3.77, "interface_dipole_eV": 0.37, "alignment": "straddling (type I), with the lower conduction edge in GeTe and the higher valence edge in GeTe"}, "standard_errors": {}, "definitions": {"valence_offset_eV": "The film's valence edge less the substrate's.", "conduction_offset_eV": "The film's conduction edge less the substrate's.", "work_of_separation_J_per_m2": "The energy to part the interface into two relaxed slabs, with the film still strained.", "shortest_distance_across_A": "The shortest distance between an atom of the substrate and one of the film.", "interface_dipole_eV": "How far joining raises the film's levels against the substrate's, from where a common vacuum level puts them."}, "search": ["the learned potential PET-MAD, with D3's dispersion, relaxed 32 placings, and has a work of separation of 0.13 J/m² for this one", "GeTe ends, before relaxing and in one cell of its face, in GeTe, GeTe at 2.1 Å"], "other_endings": [], "bonding": "shortest distance across 3.77 Å (Ge–Xe, the film's atom first); contacts within 1.17 times their covalent radii and 0.7 Å of both atoms' shortest: none", "structure": {"cell_A": [[4.328, 0.0, 0.0], [0.0, 6.121, 0.0], [0.0, 0.0, 56.0]], "symbols": "Xe Xe Xe Xe Xe Xe Xe Xe Xe Ge Te Ge Te Ge Te Ge Te Ge Te Ge Te Ge Te Ge Te Ge Te Ge Te Ge Te", "substrate_atoms": 9, "positions_from_the_learned_potential_A": [[4.31, 0.0, 7.27], [2.14, 3.06, 9.53], [4.3, 6.12, 11.74], [2.16, 3.06, 13.96], [0.0, 0.0, 16.13], [2.16, 3.06, 18.29], [0.07, 0.01, 20.48], [2.29, 3.08, 22.72], [0.15, 0.03, 24.81], [2.38, 5.73, 48.49], [2.4, 3.02, 48.73], [0.33, 2.82, 46.86], [0.18, 6.04, 46.68], [2.6, 5.71, 44.38], [2.42, 2.98, 44.46], [0.56, 2.81, 42.4], [0.25, 6.0, 42.4], [2.72, 5.87, 40.31], [2.41, 2.94, 40.32], [0.56, 2.81, 38.23], [0.25, 6.0, 38.23], [2.72, 5.87, 36.15], [2.41, 2.94, 36.15], [0.56, 2.81, 34.06], [0.25, 6.0, 34.06], [2.6, 5.71, 32.09], [2.41, 2.99, 31.98], [0.32, 2.83, 29.59], [0.18, 6.05, 29.8], [2.39, 5.76, 28.01], [2.39, 3.04, 27.71]], "relaxed_positions_A": [[4.31, 0.0, 7.27], [2.14, 3.06, 9.53], [4.3, 6.12, 11.74], [2.16, 3.06, 13.96], [0.0, 0.0, 16.13], [2.16, 3.06, 18.29], [0.06, 0.01, 20.52], [2.28, 3.09, 22.76], [0.14, 0.05, 24.88], [2.4, 5.77, 48.4], [2.41, 3.06, 48.64], [0.35, 2.85, 46.77], [0.2, 6.08, 46.6], [2.62, 5.74, 44.29], [2.44, 3.01, 44.38], [0.57, 2.84, 42.31], [0.27, 6.03, 42.31], [2.73, 5.9, 40.23], [2.43, 2.97, 40.23], [0.57, 2.84, 38.14], [0.27, 6.03, 38.14], [2.73, 5.9, 36.06], [2.43, 2.97, 36.06], [0.57, 2.84, 33.97], [0.27, 6.03, 33.98], [2.6, 5.72, 32.02], [2.41, 3.0, 31.89], [0.33, 2.82, 29.59], [0.17, 6.03, 29.77], [2.36, 5.69, 27.97], [2.38, 3.02, 27.7]], "largest_force_eV_per_A": 0.014}, "notes_on_the_results": {"warnings": ["The comparison with measurements had no search of the whole zone, and took every spin–orbit shift from r²SCAN, so it doesn't test how the edges of GeTe are found here."]}, "run_times": ["structure search with the learned potential PET-MAD and D3 (31 atoms): 82 s on 16 vCPUs (AMD EPYC).", "r²SCAN+rVV10 potentials and edges of a bulk crystal in our DFT code, 2 runs (1 to 2 atoms): 4 to 11 s each on 16 vCPUs (AMD EPYC).", "HSE06 band edges of a bulk crystal in our DFT code, 2 runs (1 to 2 atoms): 6 to 11 s each on 16 vCPUs (AMD EPYC).", "r²SCAN+rVV10 relaxation of a slab in our DFT code, 3 runs (9 to 31 atoms): 25 to 98 s each on 16 vCPUs (AMD EPYC).", "r²SCAN+rVV10 single point of a slab in our DFT code, 3 runs (9 to 31 atoms): 8 to 25 s each on 16 vCPUs (AMD EPYC).", "HSE06 band edges of Xe, at listed points and over the zone, in our DFT code (1 atoms): 8 s on 16 vCPUs (Intel Xeon).", "HSE06 band edges of GeTe, at listed points and over the zone, in our DFT code (2 atoms): 11 s on 16 vCPUs (AMD EPYC).", "HSE06 band edges of GeTe over the zone, without and with spin–orbit coupling, each started from r²SCAN, in our DFT code (2 atoms): 110 s on 16 vCPUs (Intel Xeon)."]}